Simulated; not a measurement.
{"material": "Fd-3m La₂Zr₂O₇(110) on Fd-3m Si(110)", "family": "junctions of semiconductors and insulators", "design": {"substrate": "Si", "film": "La2Zr2O7", "fit": 1}, "method": "One abrupt interface between two stoichiometric slabs in vacuum, at 0 K, with the film strained to the substrate. Indices are on the axes of each space group's standard setting. Each crystal was relaxed beforehand in r²SCAN+rVV10 in VASP. The learned potential PET-MAD ranked its faces and endings, and with D3 chose the arrangement, and but for magnetic metals and some other magnets set the film's thinning and inner displacements and each slab's far face, which DFT holds as they are. r²SCAN+rVV10 in our DFT code (PAW, 480 eV, dipole correction) relaxed up to 6 Å on each side of the interface, and the same atoms of each slab alone, for up to three pairs of endings. The values are those of the pair with the highest work of separation less the cost of its two cuts, which is the potential's less what the bare slabs gain in DFT. Band edges are those of the unstrained bulk crystals in HSE06, plus any spin–orbit shift from r²SCAN in VASP, lined up by the atoms' potentials in each slab's middle, and followed to the interface along any field there.", "check_against_measurements": {"summary": "The valence offsets were compared with published measurements on 103 pairs, whatever face was measured, and the conduction offsets on 40, many of them derived from measured gaps. They were 0.91 and 0.93 eV off (root mean square). Half of the valence offsets were within 0.38 eV, but 19 missed by over 1 eV, and the worst by 3.9 eV. Sorted afterwards, those with a face that is said to be made neutral by a partly filled plane, or with a warning of a field, did no better than predicting no change, and those with a gap of over 6 eV were about 1.2 eV off. The work and the dipole are unchecked. About a fifth of the library was added after this comparison: most of its magnets, ordered alloys and semimetals, every crystal of over 24 atoms, and those with Pr, Nd or a noble gas.", "properties": {"valence offset": {"bar": "missed, with a mean error in a change of 0.92 eV, against a bar of 0.35 and 1.76 for predicting no change", "least_change_taken_as_resolved": "0.95 eV"}, "conduction offset": {"bar": "missed, with a mean error in a change of 0.70 eV, against a bar of 0.35 and 1.42 for predicting no change", "least_change_taken_as_resolved": "0.95 eV"}}}, "known_limit": "Our DFT code often warns that a k-mesh, which is shifted off Γ, lacks the crystal's symmetry. For 107 bulk crystals with that warning, the HSE06 gaps were within 0.1 eV of VASP's. Its effect on the slabs is untested.", "warnings": ["Nothing tests how far the two crystals would react in time, or whether this interface could be grown. Other faces, endings or oxygen contents can give very different values."], "caution": "Some of these results are doubtful; see the notes after them.", "substrate": {"formula": "Si", "space_group": "Fd-3m", "lattice_lengths_A": [5.431, 5.431, 5.431], "face": "(110)", "cells_in_the_ending": 1, "outer_planes_before_relaxing": "Si₂, Si₂ at 1.9 Å", "hse06_gap_eV": 1.12, "r2scan_rvv10_gap_without_spin_orbit_coupling_eV": 0.72, "spin_orbit_coupling_included": false, "bare_ionisation_energy_eV": 5.53, "bare_electron_affinity_eV": 4.41}, "film": {"formula": "La2Zr2O7", "space_group": "Fd-3m", "lattice_lengths_A": [10.784, 10.784, 10.784], "face": "(110)", "cells_in_the_ending": 1, "outer_planes_before_relaxing": "O₂, LaZr at 0.3 Å, O₂ at 0.7 Å, La₂Zr₂O₆ at 2.2 Å (the cut goes through a plane of O₄, and leaves it partly filled, with O₂)", "on_the_relaxed_bare_face": "each element's outermost atom lies at a depth of 0.0 Å for O, 0.2 Å for La and 0.3 Å for Zr", "note": "The lattice lengths are the unstrained crystal's, and the bare levels the strained film's.", "hse06_gap_eV": 5.55, "r2scan_rvv10_gap_without_spin_orbit_coupling_eV": 4.49, "spin_orbit_coupling_included": true, "bare_ionisation_energy_eV": 6.65, "bare_electron_affinity_eV": 1.1}, "fit": "1 cell of La₂Zr₂O₇(110) on 4 of Si(110), with [1-10] along [1-10], in 83.4 Å² and 214 atoms; the film is strained by +0.7% and +0.7% in the plane and −0.4% along its normal", "values": {"valence_offset_eV": -3.1, "conduction_offset_eV": 1.33, "work_of_separation_J_per_m2": 1.25, "shortest_distance_across_A": 1.69, "interface_dipole_eV": -1.98, "alignment": "straddling (type I), with the lower conduction edge in Si and the higher valence edge in Si"}, "standard_errors": {}, "definitions": {"valence_offset_eV": "The film's valence edge less the substrate's.", "conduction_offset_eV": "The film's conduction edge less the substrate's.", "work_of_separation_J_per_m2": "The energy to part the interface into two relaxed slabs, with the film still strained.", "shortest_distance_across_A": "The shortest distance between an atom of the substrate and one of the film.", "interface_dipole_eV": "How far joining raises the film's levels against the substrate's, from where a common vacuum level puts them."}, "search": ["the learned potential PET-MAD, with D3's dispersion, relaxed 32 placings, and has a work of separation of 1.24 J/m² for this one", "Si ends, before relaxing and in one cell of its face, in Si₂, Si₂ at 1.9 Å", "La₂Zr₂O₇ ends, before relaxing and in one cell of its face, in O₂, LaZr at 0.3 Å, O₂ at 0.7 Å, La₂Zr₂O₆ at 2.2 Å (the cut goes through a plane of O₄, and leaves it partly filled, with O₂)", "the far face of Si, away from the interface, is capped with hydrogen, which the count of atoms includes"], "other_endings": [], "bonding": "shortest distance across 1.69 Å (O–Si, the film's atom first); contacts within 1.17 times their covalent radii and 0.7 Å of both atoms' shortest: O–Si 2.4 per nm² at 1.69 Å, La–Si 2.4 per nm² at 3.21–3.63 Å", "structure": {"cell_A": [[7.681, 0.0, 0.0], [0.0, 10.862, 0.0], [0.0, 0.0, 57.6]], "symbols": "Si Si Si Si Si Si Si Si Si Si Si Si Si Si Si Si Si Si Si Si Si Si Si Si H H Si Si Si Si Si Si Si Si Si Si Si Si Si Si Si Si Si Si Si Si Si Si Si Si H H Si Si Si Si Si Si Si Si Si Si Si Si Si Si Si Si Si Si Si Si Si Si Si Si H H Si Si Si Si Si Si Si Si Si Si Si Si Si Si Si Si Si Si Si Si Si Si Si Si H H O O La Zr O O La La Zr Zr O O O O O O O O O O La La Zr Zr O O O O La La Zr Zr O O O O O O O O O O La La Zr Zr O O O O La La Zr Zr O O O O O O O O O O La La Zr Zr O O O O La La Zr Zr O O O O O O O O O O La La Zr Zr O O O O La La Zr Zr O O O O O O O O La Zr O O", "substrate_atoms": 104, "positions_from_the_learned_potential_A": [[0.01, 1.35, 8.49], [1.93, 0.02, 8.49], [1.93, 4.08, 10.39], [0.01, 2.72, 10.39], [0.0, 1.36, 12.3], [1.92, 0.0, 12.3], [1.92, 4.07, 14.21], [0.0, 2.72, 14.21], [0.0, 1.36, 16.13], [1.92, 0.0, 16.13], [1.92, 4.07, 18.05], [0.0, 2.72, 18.05], [0.0, 1.36, 19.97], [1.92, 0.0, 19.97], [1.92, 4.07, 21.89], [0.0, 2.72, 21.89], [0.0, 1.36, 23.81], [1.92, 0.0, 23.81], [1.92, 4.1, 25.75], [0.0, 2.73, 25.72], [0.01, 1.36, 27.62], [1.92, 10.86, 27.63], [1.93, 4.28, 29.66], [0.07, 2.87, 29.45], [0.01, 2.22, 7.27], [1.93, 10.01, 7.27], [0.01, 6.79, 8.49], [1.93, 5.45, 8.49], [1.93, 9.51, 10.39], [0.01, 8.15, 10.39], [0.0, 6.79, 12.3], [1.92, 5.44, 12.3], [1.92, 9.5, 14.21], [0.0, 8.15, 14.21], [0.0, 6.79, 16.13], [1.92, 5.43, 16.13], [1.92, 9.5, 18.05], [0.0, 8.15, 18.05], [0.0, 6.79, 19.97], [1.92, 5.43, 19.97], [1.92, 9.5, 21.89], [0.0, 8.15, 21.89], [0.0, 6.79, 23.81], [1.92, 5.43, 23.81], [1.92, 9.47, 25.73], [7.67, 8.12, 25.77], [7.65, 6.79, 27.74], [1.91, 5.45, 27.68], [1.92, 9.05, 29.11], [7.67, 7.96, 29.86], [0.01, 7.65, 7.27], [1.93, 4.58, 7.27], [3.85, 1.35, 8.49], [5.77, 0.02, 8.49], [5.77, 4.08, 10.39], [3.85, 2.72, 10.39], [3.84, 1.36, 12.3], [5.76, 0.0, 12.3], [5.76, 4.07, 14.21], [3.84, 2.72, 14.21], [3.84, 1.36, 16.13], [5.76, 0.0, 16.13], [5.76, 4.07, 18.05], [3.84, 2.72, 18.05], [3.84, 1.36, 19.97], [5.76, 0.0, 19.97], [5.76, 4.07, 21.89], [3.84, 2.72, 21.89], [3.84, 1.36, 23.81], [5.76, 0.0, 23.81], [5.76, 4.08, 25.74], [3.83, 2.73, 25.72], [3.84, 1.35, 27.62], [5.77, 0.02, 27.6], [5.77, 4.1, 29.66], [3.79, 2.87, 29.44], [3.85, 2.22, 7.27], [5.77, 10.01, 7.27], [3.85, 6.79, 8.49], [5.77, 5.45, 8.49], [5.77, 9.51, 10.39], [3.85, 8.15, 10.39], [3.84, 6.79, 12.3], [5.76, 5.44, 12.3], [5.76, 9.5, 14.21], [3.84, 8.15, 14.21], [3.84, 6.79, 16.13], [5.76, 5.43, 16.13], [5.76, 9.5, 18.05], [3.84, 8.15, 18.05], [3.84, 6.79, 19.97], [5.76, 5.43, 19.97], [5.76, 9.5, 21.89], [3.84, 8.15, 21.89], [3.84, 6.79, 23.81], [5.76, 5.43, 23.81], [5.76, 9.49, 25.71], [3.85, 8.12, 25.77], [3.86, 6.79, 27.74], [5.75, 5.38, 27.72], [5.77, 8.96, 28.96], [3.86, 7.98, 29.83], [3.85, 7.65, 7.27], [5.77, 4.58, 7.27], [0.25, 1.95, 50.32], [3.65, 1.96, 50.33], [5.8, 0.5, 50.09], [1.96, 0.84, 50.01], [3.46, 10.16, 49.78], [0.44, 10.16, 49.78], [3.9, 3.37, 48.33], [0.01, 3.38, 48.33], [3.78, 8.99, 48.15], [0.13, 8.99, 48.15], [5.79, 1.81, 48.3], [1.95, 4.57, 48.18], [1.95, 8.08, 48.2], [5.8, 9.61, 48.37], [1.96, 1.53, 48.18], [5.79, 4.89, 48.26], [3.55, 10.21, 46.63], [4.25, 7.44, 46.84], [7.34, 7.43, 46.84], [0.35, 10.21, 46.62], [1.95, 6.1, 46.53], [5.79, 0.77, 46.28], [1.95, 0.76, 46.27], [5.79, 6.01, 46.51], [0.34, 2.0, 46.03], [7.38, 4.75, 46.0], [4.21, 4.75, 46.0], [3.56, 2.0, 46.02], [0.03, 8.81, 44.47], [3.87, 8.81, 44.47], [0.03, 3.38, 44.47], [3.87, 3.38, 44.47], [1.96, 7.46, 44.47], [5.79, 10.16, 44.47], [5.79, 2.51, 44.46], [1.96, 4.25, 44.47], [5.8, 6.97, 44.47], [1.95, 10.65, 44.47], [7.38, 4.74, 42.89], [0.37, 2.02, 42.89], [3.54, 2.02, 42.89], [4.2, 4.74, 42.89], [5.79, 0.66, 42.57], [1.95, 6.09, 42.57], [5.79, 6.1, 42.57], [1.96, 0.66, 42.57], [4.2, 7.45, 42.24], [3.54, 10.17, 42.24], [0.36, 10.17, 42.24], [7.38, 7.45, 42.24], [3.87, 3.38, 40.67], [0.03, 3.38, 40.67], [3.87, 8.81, 40.67], [0.03, 8.81, 40.67], [5.8, 2.03, 40.67], [1.95, 4.73, 40.67], [1.95, 7.94, 40.66], [5.8, 9.68, 40.67], [1.95, 1.54, 40.67], [5.79, 5.22, 40.67], [3.54, 10.17, 39.09], [4.21, 7.45, 39.09], [7.38, 7.45, 39.1], [0.36, 10.17, 39.09], [1.95, 6.1, 38.77], [5.79, 0.66, 38.77], [1.95, 0.66, 38.77], [5.8, 6.09, 38.77], [0.36, 2.02, 38.44], [7.38, 4.74, 38.44], [4.2, 4.74, 38.44], [3.54, 2.02, 38.44], [0.03, 8.81, 36.87], [3.87, 8.81, 36.87], [0.03, 3.38, 36.87], [3.87, 3.38, 36.87], [1.96, 7.46, 36.87], [5.79, 10.16, 36.87], [5.79, 2.51, 36.87], [1.96, 4.25, 36.87], [5.8, 6.97, 36.87], [1.95, 10.65, 36.87], [7.38, 4.73, 35.34], [0.36, 1.98, 35.32], [3.55, 1.98, 35.32], [4.22, 4.73, 35.33], [5.79, 0.79, 35.03], [1.95, 6.07, 34.91], [5.8, 6.03, 34.92], [1.95, 0.72, 35.03], [4.22, 7.42, 34.6], [3.55, 10.15, 34.68], [0.35, 10.15, 34.68], [7.37, 7.42, 34.6], [3.95, 3.54, 32.95], [7.65, 3.53, 32.96], [3.8, 8.84, 33.18], [0.1, 8.85, 33.18], [5.79, 1.88, 33.0], [1.96, 4.53, 33.3], [1.95, 8.01, 33.14], [5.79, 9.48, 32.95], [1.94, 1.6, 33.07], [5.8, 4.99, 33.14], [3.48, 10.33, 31.79], [0.42, 10.32, 31.78], [5.79, 0.35, 31.24], [1.95, 0.69, 31.37], [0.18, 1.89, 30.82], [3.69, 1.9, 30.82]], "relaxed_positions_A": [[0.01, 1.35, 8.49], [1.93, 0.02, 8.49], [1.93, 4.08, 10.39], [0.01, 2.72, 10.39], [0.0, 1.36, 12.3], [1.92, 0.0, 12.3], [1.92, 4.07, 14.21], [0.0, 2.72, 14.21], [0.0, 1.36, 16.13], [1.92, 0.0, 16.13], [1.92, 4.07, 18.05], [0.0, 2.72, 18.05], [0.0, 1.36, 19.97], [1.92, 0.0, 19.97], [1.92, 4.07, 21.89], [0.0, 2.72, 21.89], [0.0, 1.36, 23.81], [1.92, 0.0, 23.81], [1.92, 4.09, 25.75], [0.01, 2.72, 25.73], [0.01, 1.38, 27.66], [1.92, 10.86, 27.7], [1.93, 4.33, 29.73], [0.09, 2.9, 29.47], [0.01, 2.22, 7.27], [1.93, 10.01, 7.27], [0.01, 6.79, 8.49], [1.93, 5.45, 8.49], [1.93, 9.51, 10.39], [0.01, 8.15, 10.39], [0.0, 6.79, 12.3], [1.92, 5.44, 12.3], [1.92, 9.5, 14.21], [0.0, 8.15, 14.21], [0.0, 6.79, 16.13], [1.92, 5.43, 16.13], [1.92, 9.5, 18.05], [0.0, 8.15, 18.05], [0.0, 6.79, 19.97], [1.92, 5.43, 19.97], [1.92, 9.5, 21.89], [0.0, 8.15, 21.89], [0.0, 6.79, 23.81], [1.92, 5.43, 23.81], [1.92, 9.47, 25.74], [7.67, 8.12, 25.78], [7.66, 6.76, 27.71], [1.92, 5.43, 27.69], [1.92, 9.0, 29.1], [7.67, 7.91, 29.85], [0.01, 7.65, 7.27], [1.93, 4.58, 7.27], [3.85, 1.35, 8.49], [5.77, 0.02, 8.49], [5.77, 4.08, 10.39], [3.85, 2.72, 10.39], [3.84, 1.36, 12.3], [5.76, 0.0, 12.3], [5.76, 4.07, 14.21], [3.84, 2.72, 14.21], [3.84, 1.36, 16.13], [5.76, 0.0, 16.13], [5.76, 4.07, 18.05], [3.84, 2.72, 18.05], [3.84, 1.36, 19.97], [5.76, 0.0, 19.97], [5.76, 4.07, 21.89], [3.84, 2.72, 21.89], [3.84, 1.36, 23.81], [5.76, 0.0, 23.81], [5.76, 4.07, 25.74], [3.84, 2.72, 25.73], [3.84, 1.38, 27.66], [5.76, 0.01, 27.63], [5.77, 4.12, 29.67], [3.77, 2.9, 29.47], [3.85, 2.22, 7.27], [5.77, 10.01, 7.27], [3.85, 6.79, 8.49], [5.77, 5.45, 8.49], [5.77, 9.51, 10.39], [3.85, 8.15, 10.39], [3.84, 6.79, 12.3], [5.76, 5.44, 12.3], [5.76, 9.5, 14.21], [3.84, 8.15, 14.21], [3.84, 6.79, 16.13], [5.76, 5.43, 16.13], [5.76, 9.5, 18.05], [3.84, 8.15, 18.05], [3.84, 6.79, 19.97], [5.76, 5.43, 19.97], [5.76, 9.5, 21.89], [3.84, 8.15, 21.89], [3.84, 6.79, 23.81], [5.76, 5.43, 23.81], [5.76, 9.49, 25.71], [3.85, 8.12, 25.78], [3.87, 6.76, 27.71], [5.76, 5.36, 27.7], [5.76, 8.95, 28.98], [3.86, 7.91, 29.85], [3.85, 7.65, 7.27], [5.77, 4.58, 7.27], [0.24, 1.94, 50.32], [3.64, 1.95, 50.33], [5.79, 0.48, 50.1], [1.94, 0.83, 50.01], [3.45, 10.15, 49.78], [0.43, 10.15, 49.79], [3.88, 3.36, 48.33], [-0.0, 3.37, 48.33], [3.77, 8.98, 48.16], [0.11, 8.98, 48.16], [5.78, 1.8, 48.3], [1.94, 4.56, 48.18], [1.94, 8.07, 48.2], [5.78, 9.6, 48.38], [1.95, 1.52, 48.19], [5.78, 4.88, 48.27], [3.54, 10.2, 46.63], [4.23, 7.43, 46.84], [7.33, 7.42, 46.85], [0.34, 10.2, 46.63], [1.94, 6.09, 46.53], [5.78, 0.76, 46.28], [1.94, 0.75, 46.27], [5.78, 6.0, 46.51], [0.33, 1.99, 46.03], [7.36, 4.74, 46.0], [4.2, 4.74, 46.0], [3.55, 1.99, 46.03], [0.02, 8.8, 44.47], [3.86, 8.8, 44.47], [0.02, 3.37, 44.47], [3.86, 3.37, 44.47], [1.94, 7.45, 44.47], [5.78, 10.15, 44.47], [5.78, 2.5, 44.47], [1.94, 4.24, 44.48], [5.78, 6.96, 44.47], [1.94, 10.64, 44.47], [7.37, 4.73, 42.9], [0.36, 2.01, 42.9], [3.53, 2.01, 42.9], [4.19, 4.73, 42.89], [5.78, 0.65, 42.57], [1.94, 6.08, 42.57], [5.78, 6.09, 42.57], [1.94, 0.65, 42.57], [4.19, 7.44, 42.25], [3.53, 10.16, 42.25], [0.35, 10.16, 42.25], [7.37, 7.44, 42.24], [3.86, 3.37, 40.67], [0.02, 3.37, 40.67], [3.86, 8.8, 40.67], [0.02, 8.8, 40.67], [5.78, 2.02, 40.67], [1.94, 4.72, 40.67], [1.94, 7.93, 40.67], [5.78, 9.67, 40.68], [1.94, 1.53, 40.67], [5.78, 5.21, 40.67], [3.53, 10.16, 39.1], [4.2, 7.44, 39.1], [7.37, 7.44, 39.1], [0.35, 10.16, 39.1], [1.94, 6.09, 38.77], [5.78, 0.65, 38.77], [1.94, 0.65, 38.77], [5.78, 6.08, 38.77], [0.35, 2.01, 38.45], [7.37, 4.73, 38.45], [4.19, 4.73, 38.45], [3.53, 2.01, 38.45], [0.02, 8.8, 36.87], [3.86, 8.8, 36.87], [0.02, 3.37, 36.87], [3.86, 3.37, 36.87], [1.94, 7.45, 36.87], [5.78, 10.15, 36.87], [5.78, 2.5, 36.87], [1.94, 4.24, 36.88], [5.78, 6.96, 36.87], [1.94, 10.64, 36.87], [7.37, 4.73, 35.34], [0.34, 1.99, 35.31], [3.54, 1.99, 35.3], [4.19, 4.74, 35.34], [5.78, 0.75, 35.01], [1.94, 6.07, 34.9], [5.78, 6.02, 34.91], [1.94, 0.71, 35.03], [4.21, 7.42, 34.59], [3.54, 10.16, 34.68], [0.34, 10.16, 34.67], [7.35, 7.42, 34.59], [3.92, 3.5, 33.0], [7.64, 3.5, 33.0], [3.79, 8.85, 33.18], [0.09, 8.85, 33.18], [5.78, 1.86, 33.0], [1.94, 4.53, 33.29], [1.94, 8.03, 33.15], [5.78, 9.53, 32.96], [1.94, 1.58, 33.08], [5.78, 4.95, 33.16], [3.46, 10.29, 31.73], [0.42, 10.29, 31.73], [5.78, 0.37, 31.24], [1.94, 0.68, 31.36], [0.19, 1.91, 30.84], [3.68, 1.91, 30.84]], "largest_force_eV_per_A": 0.032}, "notes_on_the_results": {"warnings": ["Alone, the slab of Si has states deep in its gap, as a face that isn't fully reconstructed does. Its bare levels, the dipole and the work may therefore be far from a real surface's, and so may the line-up where the crystals hardly bond.", "La₂Zr₂O₇'s bare levels, and so the dipole, are those of its partly filled plane, and may be far from a real surface's. So may the line-up, where the crystals hardly bond.", "The joined cell has next to no gap in r²SCAN, so the offsets depend on how the states there are filled."]}, "run_times": ["structure search with the learned potential PET-MAD and D3 (214 atoms): 501 s on 16 vCPUs (Intel Xeon).", "r²SCAN+rVV10 potentials and edges of a bulk crystal in our DFT code, 2 runs (2 to 22 atoms): 5 to 9 s each on 16 vCPUs (AMD EPYC, Intel Xeon).", "HSE06 band edges of a bulk crystal in our DFT code (2 atoms): 6 s on 16 vCPUs (Intel Xeon).", "HSE06 band edges of a bulk crystal in our DFT code (22 atoms): 13 s on 60 vCPUs (AMD EPYC).", "r²SCAN+rVV10 relaxation of a slab in our DFT code, 3 runs (104 to 214 atoms): 74 to 608 s each on 16 vCPUs (AMD EPYC, Intel Xeon).", "r²SCAN+rVV10 single point of a slab in our DFT code, 3 runs (104 to 214 atoms): 33 to 227 s each on 16 vCPUs (AMD EPYC)."]}